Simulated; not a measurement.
{"formula": "BaAgIn2Pb", "space_group": "I4mm", "property": "orbital make-up of the electronic states", "method": {"name": "r²SCAN, with Löwdin's projections of the states", "program": "our DFT code", "known_error": "In our tests on 61 crystals, our DFT code and VASP agreed within 0.05 eV on a centre and 1 point on a share nine times in ten, but another choice of orbitals often changes a share by 10 to 60% of itself, and typically moves a centre by 0.1 eV, or by 0.3 for an early metal's d and 0.7 for a metal's p."}, "notes": ["Our DFT code projects the states on free atoms' orbitals, made orthogonal by Löwdin's method, and our own script averages over energy, so counts and shares are approximate.", "A shell's centre is the mean energy of the middle 80% of its filled states, over all its element's atoms, and its marks are the means around their 10% and 90% points. Its count includes its share of the bonds, so a formally empty shell has one too.", "Energies are from the Fermi level, and states are counted down to −12 eV, or −17 for Ba 5p, In 5s, In 5p, Pb 6s and Pb 6p. A shell may have gaps between its marks, so its centre is a mean and needn't be a level. Weight in a distant band can pull a mark far out, and the centre too.", "Densities of states are of both spins, and are converged to about 5%, except beside narrow peaks and in dips. Those at the Fermi level are averaged over about 0.1 eV, so beside a steep edge they take in its tail.", "The rest of the states lies in shells that aren't named, such as most elements' outer s, or in no orbital, as between the atoms. Most metals' empty p shells aren't projected on, so their neighbours' counts and shares take in part of that weight.", "The empty d shell of Ba is projected on for the shares, and not for the counts.", "The d shell of Ba is wide enough to take in part of the neighbours' states, so its weight at the Fermi level can be too high.", "These states are calculated without spin–orbit coupling, which would split Ba 5p, In 5p and Pb 6p."], "structure": {"cell": {"a": 4.851, "c": 12.497}, "sites": [["Ba", "2a", 0, 0, 0], ["Ag", "2a", 0, 0, 0.3802], ["In", "4b", 0, 0.5, 0.2639], ["Pb", "2a", 0, 0, 0.6089]], "relaxed_in": "r²SCAN", "starting_structure": "a guess, made by putting other elements into another crystal's structure, and relaxing or resizing it with learned potentials"}, "values": {"filled_shells": {"Ba 5p": {"electrons_per_atom": 6.0, "centre_eV": -14.18, "lower_mark_eV": -14.3, "upper_mark_eV": -14.0}, "Ag 4d": {"electrons_per_atom": 9.8, "centre_eV": -5.15, "lower_mark_eV": -5.8, "upper_mark_eV": -4.4}, "In 5s": {"electrons_per_atom": 1.4, "centre_eV": -5.08, "lower_mark_eV": -8.0, "upper_mark_eV": -1.2}, "In 5p": {"electrons_per_atom": 2.1, "centre_eV": -2.81, "lower_mark_eV": -8.0, "upper_mark_eV": -0.6}, "Pb 6s": {"electrons_per_atom": 1.6, "centre_eV": -8.71, "lower_mark_eV": -9.8, "upper_mark_eV": -4.4}, "Pb 6p": {"electrons_per_atom": 3.1, "centre_eV": -2.32, "lower_mark_eV": -6.1, "upper_mark_eV": -0.5}}, "states_at_the_fermi_level_per_eV_per_atom": 0.26, "mean_states_per_eV_per_atom_in_ranges_from_the_fermi_level": {"−1.5 to 0 eV": 0.48, "−0.3 to 0 eV": 0.34, "0 to 0.3 eV": 0.24, "0 to 1.5 eV": 0.4}, "shares_at_the_fermi_level_percent": {"In 5p": 35, "Pb 6p": 24, "Ba 5d": 19, "In 5s": 11, "Ag 4d": 3, "Pb 6s": 1, "the rest": 7}, "states_at_the_fermi_level_per_eV_per_atom_of_its_element": {"Ba 5d": 0.25, "Ag 4d": 0.038, "In 5s": 0.07, "In 5p": 0.23, "Pb 6s": 0.008, "Pb 6p": 0.31}}, "ground_state": {"method": "r²SCAN", "program": "our DFT code", "energy_above_hull_meV_per_atom": 0, "magnetic_order": "none"}, "notes_on_the_results": {"notes": ["Within 1.5 eV of the Fermi level the density of states, per eV and atom and averaged over about 0.1 eV, is highest (0.78) at +1.10 eV. Within 1.5 eV of the Fermi level it is lowest (0.21) at +0.75 eV."]}, "run_times": {"this_property": ["Our DFT code, r²SCAN single point with density of states, 2 runs (5 atoms, 8×8×8 k-mesh, 15×15×15 k-mesh for the density of states): 36 to 38 s each on 16 vCPUs (Intel Xeon).", "Of these, the runs added for the analysis of the shells (methods run: r²SCAN) used 10 vCPU-minutes.", "Of these, the runs added for the analysis of the Fermi level (methods run: r²SCAN) used 9.6 vCPU-minutes.", "A calculation may also rest on runs that weren't added for it."]}}